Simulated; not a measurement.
{"series": "Pairs of Sn on a site of Hf with a defect on a site of O in monoclinic HfO2, at the charge +2", "what_changes": "the partner", "about": "These values are gathered from the members' own records, and the series may have further members that aren't given here. A pair of members is compared in the methods that have both. The methods disagree on it if two put it in opposite orders, each by more than any stated margin, and it's otherwise too close to tell if one is within that margin. Signs are counted likewise. A percentage is null where the mean size is within the margin. Agreement between methods doesn't show that they're right.", "quantities": [{"quantity": "the relaxation volume with the Fermi level tied to the conduction band's edge, in Å³", "methods_and_checks": ["Plane-wave PAW DFT, from supercells' stresses, with each method on its own lattice. Against measurements, and as a share of their mean size, HSE06 missed the volumes of 12 dopants in Si, Ge, GaAs and diamond by 20% on average, the pressure shifts of 16 levels in Si, Ge, GaAs and InP by 19%, and the traceless dipoles of 6 defects in Si and diamond by 26%, with every clear sign right. Most of those levels' shifts are largely the band's own. No other host was checked, and so no oxide or nitride."], "members": [{"member": "C on a site of O", "HSE06": 7.5, "DD-r²SCAN": 7.9, "r²SCAN": 8.0}, {"member": "N on a site of O", "HSE06": 2.9, "DD-r²SCAN": 4.2, "r²SCAN": 4.4}, {"member": "S on a site of O", "HSE06": 6.7, "DD-r²SCAN": 7.6, "r²SCAN": 7.9}, {"member": "a vacancy of O", "HSE06": 0.2, "DD-r²SCAN": 1.4, "r²SCAN": 1.5}], "agreement": {"margin": 0.7, "all methods": {"on_each_member's_sign": {"agree": 3, "disagree": 0, "too_close_to_tell": 1}, "on_each_pair's_order": {"agree": 5, "disagree": 0, "too_close_to_tell": 1}}, "DD-r²SCAN against HSE06": {"on_each_member's_sign": {"agree": 3, "disagree": 0, "too_close_to_tell": 1}, "on_each_pair's_order": {"agree": 5, "disagree": 0, "too_close_to_tell": 1}, "mean_difference": 0.95, "mean_absolute_difference_as_percent_of_the_mean_size": 22.0, "mean_absolute_difference_in_changes_between_members_as_percent_of_their_mean_size": 11.7}, "r²SCAN against HSE06": {"on_each_member's_sign": {"agree": 3, "disagree": 0, "too_close_to_tell": 1}, "on_each_pair's_order": {"agree": 5, "disagree": 0, "too_close_to_tell": 1}, "mean_difference": 1.13, "mean_absolute_difference_as_percent_of_the_mean_size": 26.0, "mean_absolute_difference_in_changes_between_members_as_percent_of_their_mean_size": 12.1}}}]}